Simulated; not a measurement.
{"series": "O replaced by 2 X (5.6 per nm², or 1 for each (1×1) cell of the unreconstructed face), on bare rutile GeO₂(110)", "what_changes": "the halogen X", "about": "These values are gathered from the members' own records, and the series may have further members that aren't given here. A pair of members is compared in the methods that have both. The methods disagree on it if two put it in opposite orders, each by more than any stated margin, and it's otherwise too close to tell if one is within that margin. Signs are counted likewise. A percentage is null where the mean size is within the margin. Agreement between methods doesn't show that they're right.", "quantities": [{"quantity": "the mean energy of O(surface) + 2 HX(g) → 2 X(surface) + H₂O(g), in eV", "methods_and_checks": ["r²SCAN+rVV10, on the lowest structures that a search on learned potentials and DFT's relaxations found. A mean or a change counts from the starting surface. RPBE, rev-vdW-DF2 and HSE06 are single points on the r²SCAN+rVV10 structures and lattice, and of those only rev-vdW-DF2 has dispersion. The cell keeps the untreated lattice, so a modified layer can be strained. Energies have no zero-point, thermal or spin–orbit terms, and none is a barrier. These values haven't been checked against measurements."], "members": [{"member": "F", "note": "The added atoms lie on the surface, and break none of its back bonds.", "r²SCAN+rVV10": -1.29, "RPBE": -0.58, "rev-vdW-DF2": -0.95, "HSE06": -0.96}, {"member": "Cl", "note": "Back bonds broken in the cell, besides those of the atoms that were exchanged: 23. Added atoms that lie beneath a neighbour: 2. Atoms other than H, N, O, S and halogens that lie over 1.2 Å from the starting places that they best match: 7 Ge (up to 5.8 Å; 5 lifted by over 1.5 Å, and at most 4.6). New bonds among the surface's own atoms: 7 Ge–O.", "r²SCAN+rVV10": -0.56, "RPBE": -0.97, "rev-vdW-DF2": -0.64, "HSE06": -0.8}, {"member": "Br", "note": "Back bonds broken in the cell, besides those of the atoms that were exchanged: 22. Added atoms that lie beneath a neighbour: 2. Atoms other than H, N, O, S and halogens that lie over 1.2 Å from the starting places that they best match: 7 Ge (up to 6.0 Å; 5 lifted by over 1.5 Å, and at most 4.8). New bonds among the surface's own atoms: 7 Ge–O.", "r²SCAN+rVV10": -0.79, "RPBE": -1.05, "rev-vdW-DF2": -0.86, "HSE06": -0.93}], "agreement": {"margin": 0.03, "all methods": {"on_each_member's_sign": {"agree": 3, "disagree": 0}, "on_each_pair's_order": {"agree": 1, "disagree": 2}}, "RPBE against r²SCAN+rVV10": {"on_each_member's_sign": {"agree": 3, "disagree": 0}, "on_each_pair's_order": {"agree": 1, "disagree": 2}, "mean_difference": 0.0133, "mean_absolute_difference_as_percent_of_the_mean_size": 52.3, "mean_absolute_difference_in_changes_between_members_as_percent_of_their_mean_size": 153.4}, "rev-vdW-DF2 against r²SCAN+rVV10": {"on_each_member's_sign": {"agree": 3, "disagree": 0}, "on_each_pair's_order": {"agree": 3, "disagree": 0}, "mean_difference": 0.0633, "mean_absolute_difference_as_percent_of_the_mean_size": 18.6, "mean_absolute_difference_in_changes_between_members_as_percent_of_their_mean_size": 57.5}, "HSE06 against r²SCAN+rVV10": {"on_each_member's_sign": {"agree": 3, "disagree": 0}, "on_each_pair's_order": {"agree": 2, "disagree": 0, "too_close_to_tell": 1}, "mean_difference": -0.0167, "mean_absolute_difference_as_percent_of_the_mean_size": 26.9, "mean_absolute_difference_in_changes_between_members_as_percent_of_their_mean_size": 78.1}}}, {"quantity": "the rise of the vacuum level over the slab's inside, in eV", "methods_and_checks": [{"for": ["F"], "about": "r²SCAN+rVV10, on the lowest structures that a search on learned potentials and DFT's relaxations found. A mean or a change counts from the starting surface. RPBE, rev-vdW-DF2 and HSE06 are single points on the r²SCAN+rVV10 structures and lattice, and of those only rev-vdW-DF2 has dispersion. The cell keeps the untreated lattice, so a modified layer can be strained. Energies have no zero-point, thermal or spin–orbit terms, and none is a barrier. These values haven't been checked against measurements."}, {"for": ["Cl", "Br"], "about": "r²SCAN+rVV10, on the lowest structures that a search on learned potentials and DFT's relaxations found. A mean or a change counts from the starting surface. RPBE, rev-vdW-DF2 and HSE06 are single points on the r²SCAN+rVV10 structures and lattice, and of those only rev-vdW-DF2 has dispersion. The cell keeps the untreated lattice, so a modified layer can be strained. Energies have no zero-point, thermal or spin–orbit terms, and none is a barrier. These values haven't been checked against measurements. A rebuilt layer's shift of levels depends on the structure that its search ended in, which all the methods share. In 76 such layers a second search moved it by a mean 22% (0.24 eV) in r²SCAN+rVV10, and by up to 2 eV, with a change of sign. It moved 78 plain overlayers' shifts by a mean 4%, and seven of those by 0.05 to 0.5 eV."}], "members": [{"member": "F", "r²SCAN+rVV10": 1.34, "RPBE": 1.36, "rev-vdW-DF2": 1.32, "HSE06": 1.42}, {"member": "Cl", "r²SCAN+rVV10": -0.72, "RPBE": -0.61, "rev-vdW-DF2": -0.71, "HSE06": -0.71}, {"member": "Br", "r²SCAN+rVV10": -0.9, "RPBE": -0.81, "rev-vdW-DF2": -0.92, "HSE06": -0.91}], "agreement": {"margin": 0.03, "all methods": {"on_each_member's_sign": {"agree": 3, "disagree": 0}, "on_each_pair's_order": {"agree": 3, "disagree": 0}}, "RPBE against r²SCAN+rVV10": {"on_each_member's_sign": {"agree": 3, "disagree": 0}, "on_each_pair's_order": {"agree": 3, "disagree": 0}, "mean_difference": 0.0733, "mean_absolute_difference_as_percent_of_the_mean_size": 7.4, "mean_absolute_difference_in_changes_between_members_as_percent_of_their_mean_size": 4.0}, "rev-vdW-DF2 against r²SCAN+rVV10": {"on_each_member's_sign": {"agree": 3, "disagree": 0}, "on_each_pair's_order": {"agree": 3, "disagree": 0}, "mean_difference": -0.01, "mean_absolute_difference_as_percent_of_the_mean_size": 1.7, "mean_absolute_difference_in_changes_between_members_as_percent_of_their_mean_size": 1.3}, "HSE06 against r²SCAN+rVV10": {"on_each_member's_sign": {"agree": 3, "disagree": 0}, "on_each_pair's_order": {"agree": 3, "disagree": 0}, "mean_difference": 0.0267, "mean_absolute_difference_as_percent_of_the_mean_size": 3.4, "mean_absolute_difference_in_changes_between_members_as_percent_of_their_mean_size": 4.0}}}, {"quantity": "the energy to take off GeX₄(g), in eV", "methods_and_checks": ["r²SCAN+rVV10. Each value is one local removal from the lowest structure that a search found, with ligands from within 5 Å. What stays behind was only relaxed, so a value is an upper bound, and can jump by several eV between members with the atom that was within reach and how well its hole heals. All the methods share those structures, so their agreement doesn't make such a jump a trend in etching. None has been checked against a measurement. RPBE, rev-vdW-DF2 and HSE06 are single points on the r²SCAN+rVV10 structures and lattice, and of those only rev-vdW-DF2 has dispersion. The cell keeps the untreated lattice, so a modified layer can be strained. Energies have no zero-point, thermal or spin–orbit terms, and none is a barrier."], "members": [{"member": "F", "note": "Bonds cut: 4 Ge–O and 4 Ge–F. It had 2 of its 4 ligands, and took 2 from other atoms.", "r²SCAN+rVV10": 4.51, "RPBE": 1.15, "rev-vdW-DF2": 3.33, "HSE06": 3.18}, {"member": "Cl", "note": "Bonds cut: 3 Ge–Cl and 1 Ge–O. It had 3 of its 4 ligands, but by the net change it left 1 of those behind, and took 2 from other atoms.", "r²SCAN+rVV10": 1.04, "RPBE": -0.32, "rev-vdW-DF2": 0.9, "HSE06": 0.14}, {"member": "Br", "note": "Bonds cut: 3 Ge–Br and 1 Ge–O. It had 3 of its 4 ligands, but by the net change it left 1 of those behind, and took 2 from other atoms.", "r²SCAN+rVV10": 1.14, "RPBE": -0.93, "rev-vdW-DF2": 0.92, "HSE06": -0.13}], "agreement": {"margin": 0.03, "all methods": {"on_each_member's_sign": {"agree": 1, "disagree": 2}, "on_each_pair's_order": {"agree": 2, "disagree": 1}}, "RPBE against r²SCAN+rVV10": {"on_each_member's_sign": {"agree": 1, "disagree": 2}, "on_each_pair's_order": {"agree": 2, "disagree": 1}, "mean_difference": -2.26, "mean_absolute_difference_as_percent_of_the_mean_size": 101.5, "mean_absolute_difference_in_changes_between_members_as_percent_of_their_mean_size": 57.6}, "rev-vdW-DF2 against r²SCAN+rVV10": {"on_each_member's_sign": {"agree": 3, "disagree": 0}, "on_each_pair's_order": {"agree": 2, "disagree": 0, "too_close_to_tell": 1}, "mean_difference": -0.513, "mean_absolute_difference_as_percent_of_the_mean_size": 23.0, "mean_absolute_difference_in_changes_between_members_as_percent_of_their_mean_size": 30.0}, "HSE06 against r²SCAN+rVV10": {"on_each_member's_sign": {"agree": 2, "disagree": 1}, "on_each_pair's_order": {"agree": 2, "disagree": 1}, "mean_difference": -1.17, "mean_absolute_difference_as_percent_of_the_mean_size": 52.3, "mean_absolute_difference_in_changes_between_members_as_percent_of_their_mean_size": 12.4}}}]}